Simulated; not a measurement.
{"series": "Zn clusters on bare ZrN(100)", "what_changes": "the number of atoms", "about": "These values are gathered from the members' own records, and the series may have further members that aren't given here. A pair of members is compared in the methods that have both. The methods disagree on it if two put it in opposite orders, each by more than any stated margin, and it's otherwise too close to tell if one is within that margin. Signs are counted likewise. A percentage is null where the mean size is within the margin. Agreement between methods doesn't show that they're right.", "quantities": [{"quantity": "heaped less flat, for the whole cluster (positive if flat is lower), in eV", "methods_and_checks": ["Slab DFT in our DFT code, on the lowest flat and heaped clusters that a search with learned potentials and DFT found. Each semilocal method relaxed those, and any hybrid's or VASP's values are single points. A positive binding is a gain. One that breaks or much stretches a bond of the slab counts as reacted, and is used only where no other was found, or where most clusters react. A cluster is heaped if an atom sits on top of others, or stands over 1.2 Å above one and clearly further from the slab, so an upright one counts. Any other is called flat, and can be tilted, puckered or even three-dimensional. Either may be a saddle. This method missed our own marks against measurements. In r²SCAN+rVV10, dimers' binding on metals had a median error of 47% (0.09 eV; always guessing the measured median gives 34%), too strong in 6 of 14, with the right sign in 10 of 11 changes over 0.1 eV. Lone atoms' binding, nearly all on metals, had a median error of 26% (0.53 eV; always guessing the measured median gives 15%), too strong in 21 of 26, with the right sign in 48 of 62 changes over 0.1 eV. Whether the flat cluster of six is the lower gave the observed wetting in 50 of 59 pairs, and wrongly said 'wets' in 9 and 'does not wet' in 0, while guessing that metals alone are wetted gets 50. No nitride, silica or passivated face was among these. The search can miss a form's lowest cluster, and the slab, its mesh or a sheet's cell can be too small. A search of twice the effort from another seed, on 25 random pairs whose surface mostly stays intact, ended over 0.1 eV lower for 8 of 129 structures and as much higher for 1 (by at most 1.2 eV, or 11% of that one's binding against free atoms). It found 6 forms that the first hadn't, and missed 3. With a denser mesh (and a metal one layer thicker) or a wider sheet, the binding per atom of 12 clusters of four against free atoms moved by at most 0.09 eV (2%). Heaped less flat moved by at most 0.11 eV (10% of its mean size), but for one case whose new search missed the lowest heap, by 2.0 eV."], "members": [{"member": "2 atoms", "note": "Its own record lists doubts.", "r²SCAN+rVV10": 1.37, "RPBE": 0.28, "PBEsol": 0.99}, {"member": "4 atoms", "note": "Its own record lists doubts.", "r²SCAN+rVV10": 0.52, "RPBE": -0.07, "PBEsol": 0.32}, {"member": "5 atoms", "note": "Its own record lists doubts.", "r²SCAN+rVV10": 0.42, "RPBE": 0.05, "PBEsol": 0.23}, {"member": "6 atoms", "note": "Its flat form's atoms differ in height by 1.0 Å, so that form isn't a level layer. Its own record lists doubts.", "r²SCAN+rVV10": 0.24, "RPBE": 0.09, "PBEsol": 0.22}], "agreement": {"margin": 0.05, "all methods": {"on_each_member's_sign": {"agree": 2, "disagree": 1, "too_close_to_tell": 1}, "on_each_pair's_order": {"agree": 3, "disagree": 2, "too_close_to_tell": 1}}, "RPBE against r²SCAN+rVV10": {"on_each_member's_sign": {"agree": 2, "disagree": 1, "too_close_to_tell": 1}, "on_each_pair's_order": {"agree": 3, "disagree": 2, "too_close_to_tell": 1}, "mean_difference": -0.55, "mean_absolute_difference_as_percent_of_the_mean_size": 86.3, "mean_absolute_difference_in_changes_between_members_as_percent_of_their_mean_size": 87.1}, "PBEsol against r²SCAN+rVV10": {"on_each_member's_sign": {"agree": 4, "disagree": 0}, "on_each_pair's_order": {"agree": 5, "disagree": 0, "too_close_to_tell": 1}, "mean_difference": -0.198, "mean_absolute_difference_as_percent_of_the_mean_size": 31.0, "mean_absolute_difference_in_changes_between_members_as_percent_of_their_mean_size": 31.2}}}, {"quantity": "binding of the last atom, against a lone adatom, in eV", "methods_and_checks": ["Slab DFT in our DFT code, on the lowest flat and heaped clusters that a search with learned potentials and DFT found. Each semilocal method relaxed those, and any hybrid's or VASP's values are single points. A positive binding is a gain. One that breaks or much stretches a bond of the slab counts as reacted, and is used only where no other was found, or where most clusters react. A cluster is heaped if an atom sits on top of others, or stands over 1.2 Å above one and clearly further from the slab, so an upright one counts. Any other is called flat, and can be tilted, puckered or even three-dimensional. Either may be a saddle. This method missed our own marks against measurements. In r²SCAN+rVV10, dimers' binding on metals had a median error of 47% (0.09 eV; always guessing the measured median gives 34%), too strong in 6 of 14, with the right sign in 10 of 11 changes over 0.1 eV. Lone atoms' binding, nearly all on metals, had a median error of 26% (0.53 eV; always guessing the measured median gives 15%), too strong in 21 of 26, with the right sign in 48 of 62 changes over 0.1 eV. Whether the flat cluster of six is the lower gave the observed wetting in 50 of 59 pairs, and wrongly said 'wets' in 9 and 'does not wet' in 0, while guessing that metals alone are wetted gets 50. No nitride, silica or passivated face was among these. The search can miss a form's lowest cluster, and the slab, its mesh or a sheet's cell can be too small. A search of twice the effort from another seed, on 25 random pairs whose surface mostly stays intact, ended over 0.1 eV lower for 8 of 129 structures and as much higher for 1 (by at most 1.2 eV, or 11% of that one's binding against free atoms). It found 6 forms that the first hadn't, and missed 3. With a denser mesh (and a metal one layer thicker) or a wider sheet, the binding per atom of 12 clusters of four against free atoms moved by at most 0.09 eV (2%). Heaped less flat moved by at most 0.11 eV (10% of its mean size), but for one case whose new search missed the lowest heap, by 2.0 eV."], "members": [{"member": "2 atoms", "note": "Its own record lists doubts.", "r²SCAN+rVV10": 0.28, "RPBE": 0.18, "PBEsol": 0.26}, {"member": "3 atoms", "note": "Its own record lists doubts.", "r²SCAN+rVV10": 0.29, "RPBE": 0.32, "PBEsol": 0.44}, {"member": "4 atoms", "note": "Its own record lists doubts.", "r²SCAN+rVV10": 0.6, "RPBE": 0.34, "PBEsol": 0.62}, {"member": "5 atoms", "note": "Its own record lists doubts.", "r²SCAN+rVV10": 0.53, "RPBE": 0.38, "PBEsol": 0.5}, {"member": "6 atoms", "note": "Its flat form's atoms differ in height by 1.0 Å, so that form isn't a level layer. Its own record lists doubts.", "r²SCAN+rVV10": 0.42, "RPBE": 0.46, "PBEsol": 0.59}], "agreement": {"margin": 0.05, "all methods": {"on_each_member's_sign": {"agree": 5, "disagree": 0}, "on_each_pair's_order": {"agree": 5, "disagree": 2, "too_close_to_tell": 3}}, "RPBE against r²SCAN+rVV10": {"on_each_member's_sign": {"agree": 5, "disagree": 0}, "on_each_pair's_order": {"agree": 5, "disagree": 2, "too_close_to_tell": 3}, "mean_difference": -0.088, "mean_absolute_difference_as_percent_of_the_mean_size": 27.4, "mean_absolute_difference_in_changes_between_members_as_percent_of_their_mean_size": 88.6}, "PBEsol against r²SCAN+rVV10": {"on_each_member's_sign": {"agree": 5, "disagree": 0}, "on_each_pair's_order": {"agree": 7, "disagree": 1, "too_close_to_tell": 2}, "mean_difference": 0.058, "mean_absolute_difference_as_percent_of_the_mean_size": 18.4, "mean_absolute_difference_in_changes_between_members_as_percent_of_their_mean_size": 64.8}}}, {"quantity": "energy per atom over the bulk metal, in eV", "methods_and_checks": ["Slab DFT in our DFT code, on the lowest flat and heaped clusters that a search with learned potentials and DFT found. Each semilocal method relaxed those, and any hybrid's or VASP's values are single points. A positive binding is a gain. One that breaks or much stretches a bond of the slab counts as reacted, and is used only where no other was found, or where most clusters react. A cluster is heaped if an atom sits on top of others, or stands over 1.2 Å above one and clearly further from the slab, so an upright one counts. Any other is called flat, and can be tilted, puckered or even three-dimensional. Either may be a saddle. This method missed our own marks against measurements. In r²SCAN+rVV10, dimers' binding on metals had a median error of 47% (0.09 eV; always guessing the measured median gives 34%), too strong in 6 of 14, with the right sign in 10 of 11 changes over 0.1 eV. Lone atoms' binding, nearly all on metals, had a median error of 26% (0.53 eV; always guessing the measured median gives 15%), too strong in 21 of 26, with the right sign in 48 of 62 changes over 0.1 eV. Whether the flat cluster of six is the lower gave the observed wetting in 50 of 59 pairs, and wrongly said 'wets' in 9 and 'does not wet' in 0, while guessing that metals alone are wetted gets 50. No nitride, silica or passivated face was among these. The search can miss a form's lowest cluster, and the slab, its mesh or a sheet's cell can be too small. A search of twice the effort from another seed, on 25 random pairs whose surface mostly stays intact, ended over 0.1 eV lower for 8 of 129 structures and as much higher for 1 (by at most 1.2 eV, or 11% of that one's binding against free atoms). It found 6 forms that the first hadn't, and missed 3. With a denser mesh (and a metal one layer thicker) or a wider sheet, the binding per atom of 12 clusters of four against free atoms moved by at most 0.09 eV (2%). Heaped less flat moved by at most 0.11 eV (10% of its mean size), but for one case whose new search missed the lowest heap, by 2.0 eV."], "members": [{"member": "2 atoms", "note": "Its own record lists doubts.", "r²SCAN+rVV10": 0.61, "RPBE": 0.52, "PBEsol": 0.75}, {"member": "3 atoms", "note": "Its own record lists doubts.", "r²SCAN+rVV10": 0.56, "RPBE": 0.44, "PBEsol": 0.65}, {"member": "4 atoms", "note": "Its own record lists doubts.", "r²SCAN+rVV10": 0.46, "RPBE": 0.4, "PBEsol": 0.55}, {"member": "5 atoms", "note": "Its own record lists doubts.", "r²SCAN+rVV10": 0.42, "RPBE": 0.36, "PBEsol": 0.52}, {"member": "6 atoms", "note": "Its flat form's atoms differ in height by 1.0 Å, so that form isn't a level layer. Its own record lists doubts.", "r²SCAN+rVV10": 0.4, "RPBE": 0.33, "PBEsol": 0.48}], "agreement": {"margin": 0.04, "all methods": {"on_each_member's_sign": {"agree": 5, "disagree": 0}, "on_each_pair's_order": {"agree": 7, "disagree": 0, "too_close_to_tell": 3}}, "RPBE against r²SCAN+rVV10": {"on_each_member's_sign": {"agree": 5, "disagree": 0}, "on_each_pair's_order": {"agree": 7, "disagree": 0, "too_close_to_tell": 3}, "mean_difference": -0.08, "mean_absolute_difference_as_percent_of_the_mean_size": 16.3, "mean_absolute_difference_in_changes_between_members_as_percent_of_their_mean_size": 26.8}, "PBEsol against r²SCAN+rVV10": {"on_each_member's_sign": {"agree": 5, "disagree": 0}, "on_each_pair's_order": {"agree": 8, "disagree": 0, "too_close_to_tell": 2}, "mean_difference": 0.1, "mean_absolute_difference_as_percent_of_the_mean_size": 20.4, "mean_absolute_difference_in_changes_between_members_as_percent_of_their_mean_size": 23.2}}}]}